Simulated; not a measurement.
{"formula": "Ca2OTe", "space_group": "P4/nmm", "property": "effective masses", "method": {"name": "r²SCAN without spin–orbit coupling or phonons, as the bare bands' conductivity masses, averaged over each edge's carriers at 300 K", "program": "The DFT code and BoltzTraP2 26.3.1", "known_error": "In our tests against HSE06 with spin–orbit coupling, r²SCAN's mean masses were 8% off for the electrons of 12 semiconductors and 13% off for the holes of nine, which were mostly too light."}, "notes": ["A carrier's mass is the harmonic mean over directions.", "The distance to the next band is the least at one k-point, among the states within 0.1 eV of the edge.", "Spin–orbit coupling on its heavy atoms can change the masses markedly.", "The remaining notes are on the crystal's structure and ground state.", "The gap in r²SCAN is typically 20 to 30% too narrow, by our tests.", "With spin–orbit coupling a gap in r²SCAN is usually too narrow, so it needn't be nearer the real one than the gap without."], "structure": {"origin_choice": 2, "cell": {"a": 4.505, "c": 9.035}, "sites": [["Ca", "2a", 0.75, 0.25, 0], ["Ca", "2c", 0.25, 0.25, 0.3246], ["O", "2c", 0.25, 0.25, 0.0776], ["Te", "2c", 0.25, 0.25, 0.6859]], "relaxed_in": "r²SCAN", "starting_structure": "a guess, made by putting other elements into another crystal's structure, and relaxing or resizing it with learned potentials"}, "values": {"electron_mass_mₑ": 0.37, "electron_masses_by_direction_mₑ": {"in the ab plane": 0.27, "along c": 1.4}, "electron_density_of_states_mass_mₑ": 0.45, "effective_density_of_conduction_states_at_300_K_per_cm3": 7.6e+18, "conduction_bottom_at": "Γ", "distance_to_the_next_conduction_band_eV": 0.64, "hole_mass_mₑ": 0.81, "hole_masses_by_direction_mₑ": {"in the ab plane": 3.0, "along c": 0.33}, "hole_density_of_states_mass_mₑ": 2.3, "effective_density_of_valence_states_at_300_K_per_cm3": 8.8e+19, "valence_top_at": "Γ", "distance_to_the_next_valence_band_eV": 0.0}, "ground_state": {"method": "r²SCAN", "program": "dft", "energy_above_hull_meV_per_atom": 26, "magnetic_order": "none"}, "run_times": {"this_property": ["r²SCAN single point with band energies, 3 runs (8 atoms, 75 k-points): from 7 s (bands at 1 k-point) to 17 s (bands at 113 k-points) on 4 vCPUs (AMD EPYC), summing to 35 s.", "r²SCAN single point with band energies, 4 runs (8 atoms, 75 k-points): from 6 s (bands at 245 k-points) to 9 s (bands at 320 k-points) on 16 vCPUs (AMD EPYC), summing to 31 s.", "BoltzTraP2, band interpolation and Boltzmann transport (8 atoms, 4 bands, 625 irreducible k-points): 23 s on 4 vCPUs (AMD EPYC).", "Together these used 12 vCPU-minutes."]}}